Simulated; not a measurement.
{"formula": "Ga2SiO4F2", "space_group": "Pnma", "property": "effective masses", "method": {"name": "r²SCAN without spin–orbit coupling or phonons, as the bare bands' conductivity masses, averaged over each edge's carriers at 300 K", "program": "The DFT code and BoltzTraP2 26.3.1", "known_error": "We have no test on bands as narrow as its holes', whose masses depend strongly on the functional, and whose real carriers often hop as small polarons, while in our tests the electrons' masses of 12 semiconductors were 8% off HSE06's."}, "notes": ["A carrier's mass is the harmonic mean over directions.", "The distance to the next band is the least at one k-point, among the states within 0.1 eV of the edge.", "The remaining notes are on the crystal's structure and ground state.", "The gap in r²SCAN is typically 20 to 30% too narrow, by our tests."], "structure": {"cell": {"a": 9.043, "b": 8.64, "c": 4.748}, "sites": [["Ga", "8d", 0.1287, 0.0843, 0.0992], ["Si", "4c", 0.4388, 0.25, 0.8965], ["O", "4c", 0.0269, 0.25, 0.3008], ["O", "4c", 0.2593, 0.25, 0.9556], ["O", "8d", 0.0111, 0.5954, 0.2172], ["F", "8d", 0.2483, 0.5648, 0.918]], "relaxed_in": "r²SCAN", "starting_structure": "a guess, made by putting other elements into another crystal's structure, and relaxing or resizing it with learned potentials"}, "values": {"electron_mass_mₑ": 0.41, "electron_masses_by_direction_mₑ": {"along b": 0.4, "along a": 0.41, "along c": 0.42}, "electron_density_of_states_mass_mₑ": 0.41, "effective_density_of_conduction_states_at_300_K_per_cm3": 6.5e+18, "conduction_bottom_at": "Γ", "distance_to_the_next_conduction_band_eV": 1.93, "hole_mass_mₑ": 3.0, "hole_masses_by_direction_mₑ": {"along c": 2.0, "along a": 2.8, "along b": 7.3}, "hole_density_of_states_mass_mₑ": 3.4, "effective_density_of_valence_states_at_300_K_per_cm3": 1.6e+20, "valence_top_at": "Γ", "distance_to_the_next_valence_band_eV": 0.0}, "ground_state": {"method": "r²SCAN", "program": "dft", "energy_above_hull_meV_per_atom": 0, "magnetic_order": "none"}, "run_times": {"this_property": ["r²SCAN single point with band energies, 6 runs (36 atoms, 24 k-points): from 13 s (bands at 39 k-points) to 45 s (bands at 320 k-points) on 16 vCPUs (AMD EPYC), summing to 3.0 min.", "BoltzTraP2, band interpolation and Boltzmann transport (36 atoms, 7 bands, 378 irreducible k-points): 14 s on 4 vCPUs (AMD EPYC).", "Together these used 49 vCPU-minutes."]}}